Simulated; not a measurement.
{"formula": "La2PtGa7", "space_group": "P4mm", "property": "Bader charges", "method": {"name": "r²SCAN, with Bader's analysis of the density", "program": "our DFT code", "known_error": "In our tests on over 100 crystals, our DFT code's and VASP's mean charges of an element differed by 0.01 e in the median, and by about 0.3 e at most, in perchlorates, where our DFT code's match a calculation with all the electrons."}, "notes": ["Sites are numbered by element in the order of the structure's list, and are given only where an element's atoms differ by 0.05 e or more.", "A Bader charge is not an oxidation state: in a salt it's usually smaller, and in an alloy it also counts how the atoms share the space.", "Our own script averages the atoms' charges, and gives any maximum of the density on a bond between two like atoms of a non-metal or metalloid to those atoms.", "Electrons between the atoms, as in an electride, count as an atom's unless the density has a maximum there.", "The values leave out spin–orbit coupling."], "structure": {"cell": {"a": 4.392, "c": 10.457}, "sites": [["La", "1a", 0, 0, 0], ["La", "1b", 0.5, 0.5, 0.4889], ["Pt", "1a", 0, 0, 0.3544], ["Ga", "1a", 0, 0, 0.5894], ["Ga", "1b", 0.5, 0.5, 0.1002], ["Ga", "1b", 0.5, 0.5, 0.8635], ["Ga", "2c", 0.5, 0, 0.2405], ["Ga", "2c", 0.5, 0, 0.7332]], "relaxed_in": "r²SCAN", "starting_structure": "a guess, made by putting other elements into another crystal's structure, and relaxing or resizing it with learned potentials"}, "values": {"mean_charges_e": {"La": 1.52, "Pt": -1.54, "Ga": -0.21}, "charges_of_unlike_sites_e": {"La1": 1.46, "La2": 1.57, "Ga1": -0.18, "Ga2": -0.55, "Ga3": -0.43, "Ga4": 0.13, "Ga5": -0.29}, "mean_basin_volumes_Å3": {"La": 22.8, "Pt": 25.3, "Ga": 18.7}}, "ground_state": {"method": "r²SCAN", "program": "our DFT code", "energy_above_hull_meV_per_atom": 0, "magnetic_order": "none"}, "run_times": {"this_property": ["Our DFT code, r²SCAN single point with Bader charges (10 atoms, 432 k-points): 49 s on 4 vCPUs (AMD EPYC)."]}}